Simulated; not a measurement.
{"formula": "V3Ge5", "space_group": "Pnna", "property": "magnetic ground state among collinear orders", "method": {"name": "r²SCAN", "program": "dft", "known_error": "On metals of V to Ni other than oxides and halides in our tests, it told rightly whether a magnet has a net moment or is an antiferromagnet in 82 of 96, made strong magnets' net moments 14% too large on average, and gave moments to 13 of 22 that have no magnetic order. Its competing phases and elements may have used any of our builds. Put on one zero, their energies agreed within 0.13 meV per atom in nine of ten, but about one magnetic run in fifty ended in another state."}, "notes": ["The moments are spins alone, and a site's is that within a sphere whose radius is about 0.4 of its atom's shortest bond.", "A label such as V3 counts that element's sites, in the structure's order.", "Moments that are too large can reverse the polarisation's sign, as they do in iron.", "In our tests r²SCAN made most magnetic metals' net moments too large, a few by over half. A weak moment can be several times too large, and even a large one may not be real."], "caution": "Some of these results are doubtful; see the notes after them.", "structure": {"cell": {"a": 5.891, "b": 5.856, "c": 14.446}, "sites": [["V", "4c", 0.25, 0, 0.0395], ["V", "4c", 0.25, 0, 0.3804], ["V", "4c", 0.25, 0, 0.7061], ["Ge", "4d", 0.0893, 0.25, 0.25], ["Ge", "8e", 0.0436, 0.1571, 0.8528], ["Ge", "8e", 0.0862, 0.6838, 0.9504]], "relaxed_in": "r²SCAN", "starting_structure": "a guess, made by putting other elements into another crystal's structure, and relaxing or resizing it with learned potentials"}, "values": {"magnetic_order": "ferrimagnetic", "kind_of_order_is_decided_in_this_method": false, "net_moment_μB_per_formula_unit": 0.42, "magnetisation_T": 0.04, "site_moments_μB": {"V3": 0.83, "V1": 1.02, "V2": -1.42}, "spin_polarisation_at_fermi_level_percent": -26, "list_of_orders": [{"order": "the ground state's order (spins opposed in half of the V–V pairs at 3.12 Å, all at 3.16 Å, half at 3.17 Å and none at 4.64 Å)", "energy_meV_per_magnetic_atom": -22}, {"order": "spins opposed in half of the V–V pairs at 3.12 Å and all at 3.16 Å (0.5 to 1.2 μB on only 5/6 of the V)", "energy_meV_per_magnetic_atom": -21}, {"order": "spins opposed in half of the V–V pairs at 3.12 Å, all at 3.16 Å, half at 3.17 Å and half at 4.64 Å (0.2 to 1.2 μB on only 11/12 of the V)", "energy_meV_per_magnetic_atom": -21}, {"order": "spins opposed in all of the V–V pairs at 3.12 Å, none at 3.16 Å, all at 3.17 Å and none at 4.64 Å", "energy_meV_per_magnetic_atom": -18.1}, {"order": "no moments", "energy_meV_per_magnetic_atom": 0}]}, "ground_state": {"method": "r²SCAN", "program": "dft", "energy_above_hull_meV_per_atom": 128}, "notes_on_the_results": {"notes": ["By their coarse meshes of k-points, the list's energies can be several meV off.", "The polarisation is averaged over about 0.1 eV, and is negative since it favours the minority spin.", "The crystal's relaxation began in space group P-4n2 with 32 atoms in the primitive cell, and didn't keep that symmetry.", "The magnetic order is undecided, since the lowest states are too close to rank with confidence. One of them has opposed spins and no net moment, and the values are for another. Spins are opposed in all of the V1–V2 pairs at 3.15 Å and in none of the V1–V1 pairs at 3.16 Å. Only some starts reach its moments, and DFT often gives such a metal moments that the real one lacks, so this one's may not be real.", "This is the lowest state found from 83 collinear starts. The list's distances and energies, per V, are from rougher runs with fewer k-points, on the structure relaxed from parallel spins. With the two compared states relaxed and with the full k-points, this state lies 29 meV per V below the state without moments. The list leaves out further states, from −16.9 up."]}}